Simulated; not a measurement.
{"series": "The ideal strength of L1₂ Al3Sc in tension along [1 0 0], by pressure", "what_changes": "the hydrostatic pressure", "about": "These values are gathered from the members' own records, and the series may have further members that aren't given here. A pair of members is compared in the methods that have both. The methods disagree on it if two put it in opposite orders, each by more than any stated margin, and it's otherwise too close to tell if one is within that margin. Signs are counted likewise. A percentage is null where the mean size is within the margin. Agreement between methods doesn't show that they're right.", "quantities": [{"quantity": "the peak stress, in GPa", "methods_and_checks": [{"for": ["-2 GPa", "4 GPa", "8 GPa"], "about": "The ideal strength is the first peak of the true stress against the engineering strain, along a path that keeps the cell's periodicity and the symmetry that the load leaves. It is an upper bound for a crystal with no defects, and real ones usually fail far below it. Each functional followed its own path in VASP 6.6.1 (a patched build). Values of this sort haven't been checked against measurements."}, {"for": ["0 GPa"], "about": "The ideal strength is the first peak of the true stress against the engineering strain, along a path that keeps the cell's periodicity and the symmetry that the load leaves. It is an upper bound for a crystal with no defects, and real ones usually fail far below it. Each functional followed its own path in VASP 6.6.1 (a patched build). On the cases calculated so far, the main method missed its check against published measurements, most of them taken from abstracts or at second hand: the limit in tension should be at least the strength of the best whiskers, nanowires and sheets, and was 2.4 times that at the median of 31 axes. But it was over 10% below in 5, mostly fcc metals along [1 1 0], whose measurements are themselves doubtful. Over all, the order was right in 84% of the pairs whose measurements differ by over 30%."}], "members": [{"member": "-2 GPa", "note": "In r²SCAN the path becomes unstable at about 12.2% strain and 13.7 GPa, which is 79% of its highest stress, by a long elastic wave that runs along about (1, 0, 0) in x, y and z and moves the atoms along (0, 0, 1). Beyond that the crystal would leave this path. It may fail there, or turn into a less symmetric form that carries more, which wasn't followed.", "r2SCAN": 17.4, "PBEsol": 16.5, "RPBE": 14.3}, {"member": "0 GPa", "note": "In r²SCAN the path becomes unstable at about 13.1% strain and 15.3 GPa, which is 79% of its highest stress, by a soft phonon at q = (0.5, 0.5, 0.5). Beyond that the crystal would leave this path. It may fail there, or turn into a less symmetric form that carries more, which wasn't followed.", "r2SCAN": 19.4, "PBEsol": 18.4, "RPBE": 16.2}, {"member": "4 GPa", "note": "In r²SCAN the path becomes unstable at about 14.5% strain and 18.5 GPa, which is 80% of its highest stress, by a soft phonon at q = (0.5, 0.5, 0.5). Beyond that the crystal would leave this path. It may fail there, or turn into a less symmetric form that carries more, which wasn't followed.", "r2SCAN": 23.3, "PBEsol": 22.0, "RPBE": 19.9}, {"member": "8 GPa", "note": "In r²SCAN the path becomes unstable at about 15.6% strain and 21.6 GPa, which is 81% of its highest stress, by a soft phonon at q = (0.5, 0.5, 0.5). Beyond that the crystal would leave this path. It may fail there, or turn into a less symmetric form that carries more, which wasn't followed.", "r2SCAN": 26.9, "PBEsol": 26.3, "RPBE": 23.9}], "agreement": {"margin": 0.2, "all methods": {"on_each_member's_sign": {"agree": 4, "disagree": 0}, "on_each_pair's_order": {"agree": 6, "disagree": 0}}, "PBEsol against r2SCAN": {"on_each_member's_sign": {"agree": 4, "disagree": 0}, "on_each_pair's_order": {"agree": 6, "disagree": 0}, "mean_difference": -0.95, "mean_absolute_difference_as_percent_of_the_mean_size": 4.4, "mean_absolute_difference_in_changes_between_members_as_percent_of_their_mean_size": 6.8}, "RPBE against r2SCAN": {"on_each_member's_sign": {"agree": 4, "disagree": 0}, "on_each_pair's_order": {"agree": 6, "disagree": 0}, "mean_difference": -3.17, "mean_absolute_difference_as_percent_of_the_mean_size": 14.6, "mean_absolute_difference_in_changes_between_members_as_percent_of_their_mean_size": 4.0}}}, {"quantity": "the strain at the peak, in per cent", "methods_and_checks": [{"for": ["-2 GPa", "4 GPa", "8 GPa"], "about": "The ideal strength is the first peak of the true stress against the engineering strain, along a path that keeps the cell's periodicity and the symmetry that the load leaves. It is an upper bound for a crystal with no defects, and real ones usually fail far below it. Each functional followed its own path in VASP 6.6.1 (a patched build). Values of this sort haven't been checked against measurements."}, {"for": ["0 GPa"], "about": "The ideal strength is the first peak of the true stress against the engineering strain, along a path that keeps the cell's periodicity and the symmetry that the load leaves. It is an upper bound for a crystal with no defects, and real ones usually fail far below it. Each functional followed its own path in VASP 6.6.1 (a patched build). On the cases calculated so far, the main method missed its check against published measurements, most of them taken from abstracts or at second hand: the limit in tension should be at least the strength of the best whiskers, nanowires and sheets, and was 2.4 times that at the median of 31 axes. But it was over 10% below in 5, mostly fcc metals along [1 1 0], whose measurements are themselves doubtful. Over all, the order was right in 84% of the pairs whose measurements differ by over 30%."}], "members": [{"member": "-2 GPa", "note": "In r²SCAN the path becomes unstable at about 12.2% strain and 13.7 GPa, which is 79% of its highest stress, by a long elastic wave that runs along about (1, 0, 0) in x, y and z and moves the atoms along (0, 0, 1). Beyond that the crystal would leave this path. It may fail there, or turn into a less symmetric form that carries more, which wasn't followed.", "r2SCAN": 27.5, "PBEsol": 27.5, "RPBE": 27.5}, {"member": "0 GPa", "note": "In r²SCAN the path becomes unstable at about 13.1% strain and 15.3 GPa, which is 79% of its highest stress, by a soft phonon at q = (0.5, 0.5, 0.5). Beyond that the crystal would leave this path. It may fail there, or turn into a less symmetric form that carries more, which wasn't followed.", "r2SCAN": 30.0, "PBEsol": 30.0, "RPBE": 30.0}, {"member": "4 GPa", "note": "In r²SCAN the path becomes unstable at about 14.5% strain and 18.5 GPa, which is 80% of its highest stress, by a soft phonon at q = (0.5, 0.5, 0.5). Beyond that the crystal would leave this path. It may fail there, or turn into a less symmetric form that carries more, which wasn't followed.", "r2SCAN": 30.0, "PBEsol": 30.0, "RPBE": 30.0}, {"member": "8 GPa", "note": "In r²SCAN the path becomes unstable at about 15.6% strain and 21.6 GPa, which is 81% of its highest stress, by a soft phonon at q = (0.5, 0.5, 0.5). Beyond that the crystal would leave this path. It may fail there, or turn into a less symmetric form that carries more, which wasn't followed.", "r2SCAN": 30.0, "PBEsol": 47.5, "RPBE": 47.5}], "agreement": {"margin": 2.0, "all methods": {"on_each_member's_sign": {"agree": 4, "disagree": 0}, "on_each_pair's_order": {"agree": 3, "disagree": 0, "too_close_to_tell": 3}}, "PBEsol against r2SCAN": {"on_each_member's_sign": {"agree": 4, "disagree": 0}, "on_each_pair's_order": {"agree": 3, "disagree": 0, "too_close_to_tell": 3}, "mean_difference": 4.38, "mean_absolute_difference_as_percent_of_the_mean_size": 14.9, "mean_absolute_difference_in_changes_between_members_as_percent_of_their_mean_size": null}, "RPBE against r2SCAN": {"on_each_member's_sign": {"agree": 4, "disagree": 0}, "on_each_pair's_order": {"agree": 3, "disagree": 0, "too_close_to_tell": 3}, "mean_difference": 4.38, "mean_absolute_difference_as_percent_of_the_mean_size": 14.9, "mean_absolute_difference_in_changes_between_members_as_percent_of_their_mean_size": null}}}]}